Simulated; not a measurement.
{"formula": "V6Mn7", "space_group": "R-3m", "property": "Bader charges", "method": {"name": "r²SCAN, with Bader's analysis of the density", "program": "our DFT code", "known_error": "In our tests on over 100 crystals, our DFT code's and VASP's mean charges of an element differed by 0.01 e in the median, and by about 0.3 e at most, in perchlorates, where our DFT code's match a calculation with all the electrons."}, "notes": ["Sites are numbered by element in the order of the structure's list, and are given only where an element's atoms differ by 0.05 e or more.", "A Bader charge is not an oxidation state: in a salt it's usually smaller, and in an alloy it also counts how the atoms share the space.", "Our own script averages the atoms' charges, and gives any maximum of the density on a bond between two like atoms of a non-metal or metalloid to those atoms.", "Electrons between the atoms, as in an electride, count as an atom's unless the density has a maximum there.", "The remaining notes are on the crystal's structure and ground state.", "r²SCAN can give a metal moments that are too large, or that the real one lacks, and can choose the wrong order."], "values": {"mean_charges_e": {"V": 0.62, "Mn": -0.53}, "charges_of_unlike_sites_e": {"V1": 0.63, "V2": 0.82, "V3": 0.4, "Mn1": -0.38, "Mn2": -0.55}, "mean_basin_volumes_Å3": {"V": 12.0, "Mn": 13.6}}, "structure": {"cell": {"a": 4.826, "c": 24.799}, "sites": [["V", "6c", 0, 0, 0.1666], ["V", "6c", 0, 0, 0.3509], ["V", "6c", 0, 0, 0.4568], ["Mn", "3a", 0, 0, 0], ["Mn", "18h", 0.1644, 0.8356, 0.7434]], "relaxed_in": "r²SCAN", "starting_structure": "a guess, made by putting other elements into a structure that a learned potential had relaxed, and scaling its cell"}, "ground_state": {"method": "r²SCAN", "program": "our DFT code", "energy_above_hull_meV_per_atom": 265, "magnetic_order": "ferrimagnetic"}, "run_times": {"this_property": ["Our DFT code, r²SCAN single point with Bader charges (13 atoms, 500 k-points, spin-polarised): 30 s on 16 vCPUs (AMD EPYC)."]}}